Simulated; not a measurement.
{"material": "Cmcm BaPdS₂(010) on P4/nmm NdOBr(001)", "family": "junctions of semiconductors and insulators", "design": {"substrate": "NdOBr", "film": "BaPdS2", "fit": 1}, "method": "One abrupt interface between two stoichiometric slabs in vacuum, at 0 K, with the film strained to the substrate. Indices are on the axes of each space group's standard setting. Each crystal was relaxed beforehand in r²SCAN+rVV10 in VASP. The learned potential PET-MAD ranked its faces and endings, and with D3 chose the arrangement, and but for magnetic metals and some other magnets set the film's thinning and inner displacements and each slab's far face, which DFT holds as they are. r²SCAN+rVV10 in our DFT code (PAW, 480 eV, dipole correction) relaxed up to 6 Å on each side of the interface, and the same atoms of each slab alone, for up to three pairs of endings. The values are those of the pair with the highest work of separation less the cost of its two cuts, which is the potential's less what the bare slabs gain in DFT. Band edges are those of the unstrained bulk crystals in HSE06, plus any spin–orbit shift from r²SCAN in VASP, lined up by the atoms' potentials in each slab's middle, and followed to the interface along any field there.", "check_against_measurements": {"summary": "The valence offsets were compared with published measurements on 103 pairs, whatever face was measured, and the conduction offsets on 40, many of them derived from measured gaps. They were 0.91 and 0.93 eV off (root mean square). Half of the valence offsets were within 0.38 eV, but 19 missed by over 1 eV, and the worst by 3.9 eV. Sorted afterwards, those with a face that is said to be made neutral by a partly filled plane, or with a warning of a field, did no better than predicting no change, and those with a gap of over 6 eV were about 1.2 eV off. The work and the dipole are unchecked. About a fifth of the library was added after this comparison: most of its magnets, ordered alloys and semimetals, every crystal of over 24 atoms, and those with Pr, Nd or a noble gas.", "properties": {"valence offset": {"bar": "missed, with a mean error in a change of 0.92 eV, against a bar of 0.35 and 1.76 for predicting no change", "least_change_taken_as_resolved": "0.95 eV"}, "conduction offset": {"bar": "missed, with a mean error in a change of 0.70 eV, against a bar of 0.35 and 1.42 for predicting no change", "least_change_taken_as_resolved": "0.95 eV"}}}, "warnings": ["The 4f electrons of Nd are held in the core, as for a trivalent atom, by pslibrary's PAW files with an added f projector that was set by agreement with VASP.", "In real NdOBr, 4f levels can lie inside this gap, which may then be narrower by half an eV or more, and neither code has them.", "Nothing tests how far the two crystals would react in time, or whether this interface could be grown. Other faces, endings or oxygen contents can give very different values."], "substrate": {"formula": "NdOBr", "space_group": "P4/nmm", "lattice_lengths_A": [4.047, 4.047, 7.501], "face": "(001)", "cells_in_the_ending": 1, "outer_planes_before_relaxing": "Br, Nd at 1.5 Å, O₂ at 2.7 Å", "on_the_relaxed_bare_face": "each element's outermost atom lies at a depth of 0.0 Å for Br, 1.6 Å for Nd and 2.8 Å for O", "hse06_gap_eV": 5.5, "r2scan_rvv10_gap_without_spin_orbit_coupling_eV": 4.92, "spin_orbit_coupling_included": true, "bare_ionisation_energy_eV": 7.71, "bare_electron_affinity_eV": 2.22}, "film": {"formula": "BaPdS2", "space_group": "Cmcm", "lattice_lengths_A": [6.777, 10.667, 5.605], "face": "(010)", "cells_in_the_ending": 1, "outer_planes_before_relaxing": "Ba, S₂ at 0.6 Å, Pd₂ at 1.6 Å, S₂ at 2.6 Å", "on_the_relaxed_bare_face": "each element's outermost atom lies at a depth of 0.0 Å for Ba, 0.4 Å for S and 1.4 Å for Pd", "note": "The lattice lengths are the unstrained crystal's, and the bare levels the strained film's.", "hse06_gap_eV": 1.2, "r2scan_rvv10_gap_without_spin_orbit_coupling_eV": 0.33, "spin_orbit_coupling_included": true, "bare_ionisation_energy_eV": 4.19, "bare_electron_affinity_eV": 2.98}, "fit": "3 cells of BaPdS₂(010) on 7 of NdOBr(001), with [10-1] along [120], in 114.6 Å² and 246 atoms; the film is strained by +3.0% and −2.3% in the plane and +0.0% along its normal", "values": {"valence_offset_eV": 3.4, "conduction_offset_eV": -0.89, "work_of_separation_J_per_m2": 0.26, "shortest_distance_across_A": 3.48, "interface_dipole_eV": -0.12, "alignment": "straddling (type I), with the lower conduction edge in BaPdS₂ and the higher valence edge in BaPdS₂"}, "standard_errors": {}, "definitions": {"valence_offset_eV": "The film's valence edge less the substrate's.", "conduction_offset_eV": "The film's conduction edge less the substrate's.", "work_of_separation_J_per_m2": "The energy to part the interface into two relaxed slabs, with the film still strained.", "shortest_distance_across_A": "The shortest distance between an atom of the substrate and one of the film.", "interface_dipole_eV": "How far joining raises the film's levels against the substrate's, from where a common vacuum level puts them."}, "search": ["the learned potential PET-MAD, with D3's dispersion, relaxed 32 placings, and has a work of separation of 0.36 J/m² for this one", "NdOBr ends, before relaxing and in one cell of its face, in Br, Nd at 1.5 Å, O₂ at 2.7 Å", "BaPdS₂ ends, before relaxing and in one cell of its face, in Ba, S₂ at 0.6 Å, Pd₂ at 1.6 Å, S₂ at 2.6 Å", "the potential has no spin, and was given La in place of Nd"], "other_endings": [], "bonding": "shortest distance across 3.48 Å (Ba–Br, the film's atom first); contacts within 1.17 times their covalent radii and 0.7 Å of both atoms' shortest: Ba–Br 3.5 per nm² at 3.48–3.69 Å", "structure": {"cell_A": [[4.047, 8.094, 0.0], [-12.141, 4.047, 0.0], [0.0, 0.0, 61.44]], "symbols": "Br Nd O O Nd Br Br Nd O O Nd Br Br Nd O O Nd Br Br Nd O O Nd Br Br Nd O O Nd Br Br Nd O O Nd Br Br Nd O O Nd Br Br Nd O O Nd Br Br Nd O O Nd Br Br Nd O O Nd Br Br Nd O O Nd Br Br Nd O O Nd Br Br Nd O O Nd Br Br Nd O O Nd Br Br Nd O O Nd Br Br Nd O O Nd Br Br Nd O O Nd Br Br Nd O O Nd Br Br Nd O O Nd Br Br Nd O O Nd Br Br Nd O O Nd Br Ba S S Pd Pd S S Ba Ba S S Pd Pd S S Ba Ba S S Pd Pd S S Ba Ba S S Pd Pd S S Ba Ba S S Pd Pd S S Ba Ba S S Pd Pd S S Ba Ba S S Pd Pd S S Ba Ba S S Pd Pd S S Ba Ba S S Pd Pd S S Ba Ba S S Pd Pd S S Ba Ba S S Pd Pd S S Ba Ba S S Pd Pd S S Ba Ba S S Pd Pd S S Ba Ba S S Pd Pd S S Ba Ba S S Pd Pd S S Ba", "substrate_atoms": 126, "positions_from_the_learned_potential_A": [[-6.07, 4.05, 6.63], [-8.09, 6.07, 8.26], [-8.09, 4.05, 9.49], [-6.07, 6.07, 9.49], [-6.07, 4.05, 10.73], [-8.09, 6.07, 12.27], [-6.07, 4.05, 14.38], [-8.09, 6.07, 15.89], [-8.09, 4.05, 17.07], [-6.07, 6.07, 17.07], [-6.07, 4.05, 18.25], [-8.09, 6.07, 19.77], [-6.07, 4.05, 21.88], [-8.09, 6.07, 23.37], [-8.09, 4.05, 24.63], [-6.07, 6.07, 24.65], [-6.09, 4.04, 25.86], [-8.09, 6.07, 27.57], [-6.07, 8.1, 6.63], [-8.09, 10.12, 8.26], [-8.09, 8.1, 9.49], [-6.07, 10.12, 9.49], [-6.07, 8.1, 10.73], [-8.09, 10.12, 12.27], [-6.07, 8.09, 14.38], [-8.09, 10.12, 15.89], [-8.09, 8.09, 17.07], [-6.07, 10.12, 17.07], [-6.07, 8.09, 18.25], [-8.09, 10.12, 19.77], [-6.07, 8.09, 21.88], [-8.1, 10.12, 23.36], [-8.1, 8.1, 24.63], [-6.07, 10.12, 24.6], [-6.08, 8.12, 25.83], [-8.06, 10.12, 27.5], [-2.02, 4.05, 6.63], [-4.05, 6.07, 8.26], [-4.04, 4.05, 9.49], [-2.02, 6.07, 9.49], [-2.02, 4.05, 10.73], [-4.05, 6.07, 12.27], [-2.02, 4.05, 14.38], [-4.05, 6.07, 15.89], [-4.05, 4.05, 17.07], [-2.02, 6.07, 17.07], [-2.02, 4.05, 18.25], [-4.05, 6.07, 19.77], [-2.02, 4.05, 21.88], [-4.05, 6.06, 23.39], [-4.04, 4.04, 24.67], [-2.02, 6.07, 24.66], [-2.02, 4.05, 25.87], [-4.09, 6.09, 27.52], [-2.02, 8.1, 6.63], [-4.05, 10.12, 8.26], [-4.04, 8.1, 9.49], [-6.07, 2.02, 9.49], [-2.02, 8.1, 10.73], [-4.05, 10.12, 12.27], [-2.02, 8.09, 14.38], [-4.05, 10.12, 15.89], [-4.05, 8.09, 17.07], [-2.02, 10.12, 17.07], [-2.02, 8.09, 18.25], [-4.05, 10.12, 19.77], [-2.02, 8.09, 21.88], [-4.04, 10.11, 23.35], [-4.04, 8.09, 24.63], [-6.06, 2.02, 24.64], [-2.03, 8.11, 25.85], [-4.08, 10.12, 27.5], [-10.12, 4.05, 6.63], [0.0, 2.02, 8.26], [-12.14, 4.05, 9.49], [-10.11, 6.07, 9.49], [-10.12, 4.05, 10.73], [0.0, 2.02, 12.27], [-10.12, 4.05, 14.38], [0.0, 2.02, 15.89], [0.0, 0.0, 17.07], [-10.12, 6.07, 17.07], [-10.12, 4.05, 18.25], [0.0, 2.02, 19.77], [-10.12, 4.05, 21.88], [0.01, 2.03, 23.39], [-12.14, 4.05, 24.63], [-10.11, 6.08, 24.64], [-10.11, 4.03, 25.83], [0.05, 2.01, 27.53], [2.02, 4.05, 6.63], [0.0, 6.07, 8.26], [0.0, 4.05, 9.49], [2.03, 6.07, 9.49], [-10.12, 8.1, 10.73], [0.0, 6.07, 12.27], [-10.12, 8.09, 14.38], [0.0, 6.07, 15.89], [0.0, 4.05, 17.07], [2.02, 6.07, 17.07], [-10.12, 8.09, 18.25], [0.0, 6.07, 19.77], [-10.12, 8.09, 21.88], [-0.01, 6.07, 23.39], [0.0, 4.05, 24.67], [2.02, 6.07, 24.64], [-10.09, 8.1, 25.86], [0.0, 6.11, 27.58], [2.02, 8.1, 6.63], [-4.05, 2.02, 8.26], [0.0, 8.1, 9.49], [-2.02, 2.02, 9.49], [2.02, 8.1, 10.73], [-4.05, 2.02, 12.27], [2.02, 8.09, 14.38], [-4.05, 2.02, 15.89], [0.0, 8.09, 17.07], [-2.02, 2.02, 17.07], [2.02, 8.09, 18.25], [-4.05, 2.02, 19.77], [2.02, 8.09, 21.88], [-4.04, 2.02, 23.39], [0.0, 8.1, 24.65], [-2.01, 2.03, 24.67], [2.04, 8.08, 25.85], [-4.05, 1.98, 27.58], [-1.34, 0.71, 54.81], [0.31, 6.34, 54.48], [-4.32, 1.84, 54.48], [2.04, 5.1, 53.44], [-7.4, 9.82, 53.44], [-1.64, 2.5, 52.36], [3.02, 7.01, 52.37], [0.02, 8.13, 51.79], [-8.75, 9.48, 49.67], [-4.4, 1.61, 49.09], [0.39, 6.55, 49.09], [1.37, 8.46, 48.07], [0.02, 1.04, 48.06], [3.09, 7.23, 47.03], [-1.71, 2.28, 47.03], [0.69, 4.75, 46.46], [-1.33, 0.71, 44.33], [0.32, 6.33, 43.76], [-4.33, 1.83, 43.76], [2.04, 5.09, 42.73], [-7.4, 9.81, 42.73], [-1.64, 2.5, 41.7], [3.02, 7.0, 41.7], [0.02, 8.13, 41.13], [-8.75, 9.48, 39.0], [-4.4, 1.61, 38.43], [0.39, 6.55, 38.43], [1.37, 8.46, 37.4], [0.02, 1.04, 37.39], [3.09, 7.23, 36.37], [-1.71, 2.28, 36.37], [0.69, 4.75, 35.79], [-1.34, 0.71, 33.65], [0.31, 6.35, 33.12], [-4.33, 1.81, 33.11], [2.03, 5.11, 32.07], [-7.42, 9.83, 32.05], [-1.62, 2.54, 31.03], [2.98, 7.01, 31.03], [-0.01, 8.11, 30.56], [-2.69, 7.46, 54.81], [-5.09, 4.99, 54.48], [-5.67, 8.58, 54.48], [-3.36, 3.75, 53.44], [-0.66, 4.42, 53.44], [-2.99, 9.25, 52.36], [-2.38, 5.66, 52.37], [-5.38, 6.78, 51.79], [-2.01, 4.08, 49.67], [-5.75, 8.35, 49.09], [-5.01, 5.2, 49.09], [-4.03, 7.12, 48.07], [-1.33, 7.79, 48.06], [-2.31, 5.88, 47.03], [-3.05, 9.03, 47.03], [-4.7, 3.41, 46.46], [-2.68, 7.45, 44.33], [-5.08, 4.98, 43.76], [-5.68, 8.58, 43.76], [-3.36, 3.74, 42.73], [-0.66, 4.42, 42.73], [-2.98, 9.25, 41.7], [-2.38, 5.65, 41.7], [-5.38, 6.78, 41.13], [-2.01, 4.08, 39.0], [-5.75, 8.35, 38.43], [-5.01, 5.2, 38.43], [-4.03, 7.12, 37.4], [-1.33, 7.79, 37.39], [-2.31, 5.88, 36.37], [-3.05, 9.03, 36.37], [-4.7, 3.41, 35.79], [-2.7, 7.43, 33.66], [-5.08, 4.99, 33.11], [-5.7, 8.56, 33.1], [-3.35, 3.74, 32.07], [-0.67, 4.43, 32.08], [-2.97, 9.25, 31.04], [-2.39, 5.64, 31.03], [-5.45, 6.73, 30.58], [-8.08, 6.11, 54.81], [-10.48, 3.64, 54.48], [1.07, 3.18, 54.48], [-4.71, 10.49, 53.44], [-6.05, 3.07, 53.44], [-8.38, 7.9, 52.36], [-7.78, 4.32, 52.37], [-10.77, 5.43, 51.79], [-7.4, 2.73, 49.67], [0.99, 2.96, 49.09], [-10.4, 3.85, 49.09], [-9.43, 5.77, 48.07], [-6.73, 6.44, 48.06], [-7.71, 4.53, 47.03], [-8.45, 7.68, 47.03], [-6.05, 10.15, 46.46], [-8.08, 6.1, 44.33], [-10.48, 3.63, 43.76], [1.06, 3.18, 43.76], [-4.7, 10.49, 42.73], [-6.05, 3.07, 42.73], [-8.38, 7.9, 41.7], [-7.78, 4.3, 41.7], [-10.78, 5.43, 41.13], [-7.4, 2.73, 39.0], [0.99, 2.96, 38.43], [-10.4, 3.85, 38.43], [-9.43, 5.77, 37.4], [-6.73, 6.44, 37.39], [-7.71, 4.53, 36.37], [-8.45, 7.68, 36.37], [-6.05, 10.15, 35.79], [-8.08, 6.11, 33.66], [-10.47, 3.65, 33.1], [1.06, 3.17, 33.11], [-4.7, 10.48, 32.06], [-6.05, 3.06, 32.07], [-8.4, 7.94, 31.0], [-7.78, 4.28, 31.02], [-10.73, 5.47, 30.58]], "relaxed_positions_A": [[-6.07, 4.05, 6.63], [-8.09, 6.07, 8.26], [-8.09, 4.05, 9.49], [-6.07, 6.07, 9.49], [-6.07, 4.05, 10.73], [-8.09, 6.07, 12.27], [-6.07, 4.05, 14.38], [-8.09, 6.07, 15.89], [-8.09, 4.05, 17.07], [-6.07, 6.07, 17.07], [-6.07, 4.05, 18.25], [-8.09, 6.07, 19.77], [-6.07, 4.05, 21.88], [-8.09, 6.07, 23.39], [-8.09, 4.04, 24.56], [-6.08, 6.06, 24.58], [-6.1, 4.05, 25.78], [-8.1, 6.07, 27.37], [-6.07, 8.1, 6.63], [-8.09, 10.12, 8.26], [-8.09, 8.1, 9.49], [-6.07, 10.12, 9.49], [-6.07, 8.1, 10.73], [-8.09, 10.12, 12.27], [-6.07, 8.09, 14.38], [-8.09, 10.12, 15.89], [-8.09, 8.09, 17.07], [-6.07, 10.12, 17.07], [-6.07, 8.09, 18.25], [-8.09, 10.12, 19.77], [-6.07, 8.09, 21.88], [-8.1, 10.12, 23.38], [-8.1, 8.1, 24.56], [-6.07, 10.12, 24.53], [-6.08, 8.12, 25.74], [-8.05, 10.12, 27.33], [-2.02, 4.05, 6.63], [-4.05, 6.07, 8.26], [-4.04, 4.05, 9.49], [-2.02, 6.07, 9.49], [-2.02, 4.05, 10.73], [-4.05, 6.07, 12.27], [-2.02, 4.05, 14.38], [-4.05, 6.07, 15.89], [-4.05, 4.05, 17.07], [-2.02, 6.07, 17.07], [-2.02, 4.05, 18.25], [-4.05, 6.07, 19.77], [-2.02, 4.05, 21.88], [-4.05, 6.06, 23.43], [-4.04, 4.04, 24.63], [-2.03, 6.06, 24.63], [-2.02, 4.05, 25.82], [-4.12, 6.11, 27.37], [-2.02, 8.1, 6.63], [-4.05, 10.12, 8.26], [-4.04, 8.1, 9.49], [-6.07, 2.02, 9.49], [-2.02, 8.1, 10.73], [-4.05, 10.12, 12.27], [-2.02, 8.09, 14.38], [-4.05, 10.12, 15.89], [-4.05, 8.09, 17.07], [-2.02, 10.12, 17.07], [-2.02, 8.09, 18.25], [-4.05, 10.12, 19.77], [-2.02, 8.09, 21.88], [-4.04, 10.11, 23.38], [-4.04, 8.09, 24.57], [-6.06, 2.03, 24.59], [-2.04, 8.11, 25.77], [-4.09, 10.11, 27.33], [-10.12, 4.05, 6.63], [0.0, 2.02, 8.26], [-12.14, 4.05, 9.49], [-10.11, 6.07, 9.49], [-10.12, 4.05, 10.73], [0.0, 2.02, 12.27], [-10.12, 4.05, 14.38], [0.0, 2.02, 15.89], [0.0, 0.0, 17.07], [-10.12, 6.07, 17.07], [-10.12, 4.05, 18.25], [0.0, 2.02, 19.77], [-10.12, 4.05, 21.88], [0.0, 2.04, 23.43], [-12.15, 4.05, 24.57], [-10.11, 6.08, 24.58], [-10.11, 4.02, 25.74], [0.07, 1.99, 27.37], [2.02, 4.05, 6.63], [0.0, 6.07, 8.26], [0.0, 4.05, 9.49], [2.03, 6.07, 9.49], [-10.12, 8.1, 10.73], [0.0, 6.07, 12.27], [-10.12, 8.09, 14.38], [0.0, 6.07, 15.89], [0.0, 4.05, 17.07], [2.02, 6.07, 17.07], [-10.12, 8.09, 18.25], [0.0, 6.07, 19.77], [-10.12, 8.09, 21.88], [-0.01, 6.07, 23.43], [-0.0, 4.05, 24.63], [2.02, 6.07, 24.59], [-10.09, 8.1, 25.78], [0.01, 6.12, 27.42], [2.02, 8.1, 6.63], [-4.05, 2.02, 8.26], [0.0, 8.1, 9.49], [-2.02, 2.02, 9.49], [2.02, 8.1, 10.73], [-4.05, 2.02, 12.27], [2.02, 8.09, 14.38], [-4.05, 2.02, 15.89], [0.0, 8.09, 17.07], [-2.02, 2.02, 17.07], [2.02, 8.09, 18.25], [-4.05, 2.02, 19.77], [2.02, 8.09, 21.88], [-4.04, 2.03, 23.43], [-0.0, 8.09, 24.6], [-2.02, 2.03, 24.63], [2.04, 8.07, 25.77], [-4.05, 1.98, 27.42], [-1.34, 0.71, 54.68], [0.31, 6.33, 54.35], [-4.33, 1.83, 54.35], [2.03, 5.1, 53.3], [-7.41, 9.81, 53.31], [-1.64, 2.5, 52.23], [3.01, 7.01, 52.23], [0.02, 8.13, 51.66], [-8.76, 9.47, 49.54], [-4.41, 1.61, 48.96], [0.38, 6.55, 48.96], [1.36, 8.46, 47.94], [0.01, 1.04, 47.93], [3.08, 7.22, 46.9], [-1.71, 2.28, 46.9], [0.69, 4.75, 46.33], [-1.34, 0.71, 44.2], [0.31, 6.33, 43.63], [-4.34, 1.83, 43.63], [2.04, 5.09, 42.6], [-7.41, 9.81, 42.6], [-1.64, 2.5, 41.57], [3.01, 7.0, 41.57], [0.01, 8.13, 41.0], [-8.76, 9.47, 38.87], [-4.41, 1.61, 38.3], [0.38, 6.55, 38.3], [1.36, 8.46, 37.27], [0.01, 1.04, 37.26], [3.08, 7.22, 36.24], [-1.71, 2.28, 36.24], [0.69, 4.75, 35.66], [-1.33, 0.72, 33.54], [0.31, 6.34, 32.98], [-4.33, 1.82, 32.97], [2.03, 5.1, 31.92], [-7.42, 9.83, 31.89], [-1.63, 2.53, 30.88], [2.98, 7.02, 30.88], [0.0, 8.11, 30.52], [-2.69, 7.46, 54.68], [-5.09, 4.99, 54.35], [-5.68, 8.58, 54.35], [-3.36, 3.75, 53.3], [-0.66, 4.42, 53.31], [-2.99, 9.25, 52.23], [-2.38, 5.66, 52.23], [-5.38, 6.78, 51.66], [-2.01, 4.08, 49.54], [-5.76, 8.35, 48.96], [-5.01, 5.2, 48.96], [-4.03, 7.11, 47.94], [-1.34, 7.79, 47.93], [-2.31, 5.88, 46.9], [-3.06, 9.03, 46.9], [-4.71, 3.4, 46.33], [-2.69, 7.45, 44.2], [-5.08, 4.98, 43.63], [-5.69, 8.57, 43.63], [-3.36, 3.74, 42.6], [-0.66, 4.41, 42.6], [-2.99, 9.25, 41.57], [-2.38, 5.65, 41.57], [-5.38, 6.78, 41.0], [-2.01, 4.08, 38.87], [-5.76, 8.35, 38.3], [-5.01, 5.2, 38.3], [-4.03, 7.11, 37.27], [-1.34, 7.79, 37.26], [-2.31, 5.88, 36.24], [-3.06, 9.03, 36.24], [-4.71, 3.4, 35.66], [-2.7, 7.44, 33.54], [-5.09, 4.98, 32.98], [-5.7, 8.58, 32.95], [-3.36, 3.74, 31.92], [-0.67, 4.43, 31.92], [-2.96, 9.24, 30.89], [-2.39, 5.64, 30.87], [-5.43, 6.72, 30.53], [-8.09, 6.11, 54.68], [-10.49, 3.64, 54.35], [1.07, 3.18, 54.35], [-4.71, 10.49, 53.3], [-6.06, 3.07, 53.31], [-8.39, 7.9, 52.23], [-7.78, 4.31, 52.23], [-10.78, 5.43, 51.66], [-7.41, 2.73, 49.54], [0.99, 2.96, 48.96], [-10.41, 3.85, 48.96], [-9.43, 5.77, 47.94], [-6.73, 6.44, 47.93], [-7.71, 4.53, 46.9], [-8.45, 7.68, 46.9], [-6.06, 10.15, 46.33], [-8.08, 6.1, 44.2], [-10.48, 3.63, 43.63], [1.06, 3.18, 43.63], [-4.71, 10.49, 42.6], [-6.06, 3.07, 42.6], [-8.38, 7.9, 41.57], [-7.78, 4.3, 41.57], [-10.78, 5.43, 41.0], [-7.41, 2.73, 38.87], [0.99, 2.96, 38.3], [-10.41, 3.85, 38.3], [-9.43, 5.77, 37.27], [-6.73, 6.44, 37.26], [-7.71, 4.53, 36.24], [-8.45, 7.68, 36.24], [-6.06, 10.15, 35.66], [-8.08, 6.1, 33.55], [-10.46, 3.63, 32.95], [1.06, 3.18, 32.98], [-4.7, 10.47, 31.89], [-6.05, 3.06, 31.92], [-8.39, 7.93, 30.85], [-7.77, 4.28, 30.85], [-10.74, 5.48, 30.53]], "largest_force_eV_per_A": 0.054}, "run_times": ["structure search with the learned potential PET-MAD and D3 (246 atoms): 246 s on 16 vCPUs (AMD EPYC).", "r²SCAN+rVV10 potentials and edges of a bulk crystal in our DFT code, 2 runs (6 to 8 atoms): 9 s each on 16 vCPUs (AMD EPYC, Intel Xeon).", "HSE06 band edges of a bulk crystal in our DFT code (6 atoms): 27 s on 16 vCPUs (AMD EPYC).", "HSE06 band edges of a bulk crystal in our DFT code (8 atoms): 12 s on 16 vCPUs (AMD EPYC).", "r²SCAN+rVV10 relaxation of a slab in our DFT code, 3 runs (120 to 246 atoms): 124 to 3,964 s each on 16 vCPUs (Intel Xeon).", "r²SCAN+rVV10 single point of a slab in our DFT code (246 atoms): 329 s on 60 vCPUs (Intel Xeon).", "r²SCAN+rVV10 single point of a slab in our DFT code, 2 runs (120 to 126 atoms): 122 to 126 s each on 16 vCPUs (Intel Xeon)."]}